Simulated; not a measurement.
{"formula": "BeCN2", "space_group": "I-42d", "property": "effective masses", "method": {"name": "r²SCAN without spin–orbit coupling or phonons, as the bare bands' conductivity masses, averaged over each edge's carriers at 300 K", "program": "The DFT code and BoltzTraP2 26.3.1", "known_error": "In our tests against HSE06 with spin–orbit coupling, r²SCAN's mean masses were 8% off for the electrons of 12 semiconductors and 13% off for the holes of nine, which were mostly too light."}, "notes": ["A carrier's mass is the harmonic mean over directions.", "The distance to the next band is the least at one k-point, among the states within 0.1 eV of the edge.", "Coordinates of k are in the reciprocal axes of the conventional cell.", "The remaining notes are on the crystal's structure and ground state.", "The gap in r²SCAN is typically 20 to 30% too narrow, by our tests."], "caution": "The crystal's structure or ground state is in some doubt; see the notes after the results.", "values": {"electron_mass_mₑ": 0.94, "electron_masses_by_direction_mₑ": {"in the ab plane": 1.2, "along c": 0.63}, "electron_density_of_states_mass_mₑ": 1.5, "effective_density_of_conduction_states_at_300_K_per_cm3": 4.8e+19, "conduction_bottom_at": "near k = (0, 0, 0.32)", "distance_to_the_next_conduction_band_eV": 0.58, "hole_mass_mₑ": 1.9, "hole_masses_by_direction_mₑ": {"in the ab plane": 4.7, "along c": 0.84}, "hole_density_of_states_mass_mₑ": 6.3, "effective_density_of_valence_states_at_300_K_per_cm3": 4e+20, "valence_top_at": "near k = (0, 0, 0.4)", "distance_to_the_next_valence_band_eV": 0.02}, "structure": {"cell": {"a": 7.723, "c": 5.052}, "sites": [["Be", "8d", 0.0525, 0.25, 0.125], ["C", "8d", 0.5624, 0.25, 0.125], ["N", "16e", 0.0708, 0.6977, 0.3977]], "relaxed_in": "r²SCAN", "starting_structure": "a guess, made by putting other elements into another crystal's structure, and relaxing or resizing it with learned potentials"}, "ground_state": {"method": "r²SCAN", "program": "dft", "energy_above_hull_meV_per_atom": 61, "magnetic_order": "none"}, "notes_on_the_results": {"notes": ["The remaining notes are on the crystal's structure and ground state.", "The crystal lies 61 meV per atom above another structure of this formula, one from our own calculations in space group Cmc2_1."]}, "run_times": {"this_property": ["r²SCAN single point with band energies, 3 runs (16 atoms, 81 k-points): from 4 s (bands at 19 k-points) to 9 s (bands at 2 k-points) on 4 vCPUs, summing to 18 s.", "r²SCAN single point with band energies, 4 runs (16 atoms, 81 k-points): from 7 s to 13 s (both of those: bands at 320 k-points) on 16 vCPUs, summing to 44 s.", "BoltzTraP2, band interpolation and Boltzmann transport (16 atoms, 4 bands, 484 irreducible k-points): 27 s on 4 vCPUs (AMD EPYC).", "Together these used 15 vCPU-minutes."]}}